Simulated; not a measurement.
{"reaction": "SiHCl3 + HI → SiCl3I + H2", "what": "Protolysis in the gas: the I of HI takes the place of H on Si, and that leaves with its H.", "about": "One reaction of two uncharged molecules in the gas. The first is a precursor for atomic layer or chemical vapour deposition, a fragment of one or the product of its earlier exchanges, and the other a co-reactant, etchant, by-product or radical that it may meet. Such reactions run where doses overlap, and are only analogues of those on a surface. The reaction was listed by rule, so the same pair may react faster in another way, and its molecules may never have been made. Each is taken as a monomer, though some, such as BH3 and many of Al's, dimerise. Formulas show which atoms are joined, and no multiple bonds.", "method": {"program": "PySCF 2.15.1, in Gaussian basis sets with density fitting. Elements beyond Kr have scalar-relativistic core potentials, and lighter ones no relativity.", "search": "The learned potential OrbMol-v2 searched each molecule's shapes, conformers and spins. It sought the path from random guesses with the bonds half made, and by drawing the free molecules together, and followed each saddle down on both sides. Isomers of one complex are taken to interconvert freely.", "structures": "The lowest few forms of each molecule and the lowest path's saddles were relaxed in ωB97X-D3(BJ), in def2-TZVP with def2-SVP on C and H. So were that path's intermediates, and the reactants' complex and the deepest one where the potential binds them by over 34 kJ/mol, in one whole spin. That functional also gave the harmonic vibrations (by finite differences), the dipoles, the Mayer bond orders and the Hirshfeld charges, whose free atoms are spherical, spin-restricted Hartree–Fock ones.", "energies": "Single points on those structures in def2-TZVPD, with no counterpoise correction. ωB97M-V is the main method, and each molecule has the spin that is lowest in it. Open shells are unrestricted, and so is a singlet saddle, pair's complex or molecule with a partly filled d shell, where ωB97X-D3(BJ) finds that lower. Those states were tested for stability only in that functional, from which the others start. The d⁰ molecules of Cr, Ru and Os were tested too, unless a doubt says otherwise, but are taken as open shells only where all four functionals prefer that by 8 kJ/mol or more, since exact exchange favours it. Other singlet molecules are restricted and untested. r²SCAN has no exact exchange, and usually puts barriers too low. Spin–orbit coupling is left out, but for the levels of free O, OH and halogen atoms, which are from separate first-order PBE0 runs in our DFT code.", "CCSD(T)": "On restricted Hartree–Fock orbitals with a frozen core, in def2-TZVPP, plus MP2's change on going to def2-QZVPP. It isn't extrapolated to a complete basis. Transition metals' outer s and p shells, and the d shells of Ga to Br and In to I, are correlated in these valence bases with no counterpoise correction, which overbinds their saddles and complexes (by up to 26 kJ/mol, or 39%, in a few tests in MP2).", "thermal_terms": "Ideal gases at 1 bar, of rigid rotors with unscaled harmonic vibrations, each in one conformer. The entropy of modes under about 100 cm⁻¹ is damped by Grimme's formula. All the methods share these terms.", "rates": "Transition-state theory from the free reactants over each saddle, with Eckart's tunnelling. That is in series with their meeting, as hard spheres 5 Å across, and with the products' parting, by detailed balance with such a meeting (or for a single product, with its falling apart at kT/h). They're forward rates, in the limit of high pressure, with any complex in a steady state. An error of 10 kJ/mol changes one eightfold at 300 °C. The shared entropies' error can be tenfold too, and isn't in the spread."}, "known_errors": ["Against measurements on small molecules, ωB97M-V missed three of our five marks. Its reaction enthalpies are off by 7 kJ/mol on average (8%) in 27 cases with no transition metal, which passed, and by 20 (24%) in 14 with one, which missed. Its 16 rates of abstraction are off threefold on average, which passed. Its 12 other rates are off twentyfold, and their changes between like cases by 106%, which missed. The worst are its only two of transition metals: Ti(NMe2)4 with NH3 is ten million times too slow, for no known reason, and Fe(CO)4 with H2, which changes spin, 20,000 times too fast. Its 20 activation energies are off by 7 kJ/mol (42%), which missed. In that order CCSD(T), which lacks that Ti case, is off by 6%, 16%, elevenfold, eightfold and 21%. Four more cases have no calculated rate. Nearly all the rates are of silanes and germanes, and none is of Mo, W, Ru, Rh or Ir, nor of an exchange between centres, a silylation, an addition to an oxo or a transfer of O.", "In 47 random cases with a rate, most of them small, a separate search from other random starts gave one over ten times higher in 1 (2%), by 300,000 times, and over ten times lower in 2.", "DFT refines only the potential's lowest saddle for a stage, unless that fails. "], "molecules": {"SiHCl3": {"spin": "singlet", "reacting_bonds": ["Si–H 1.47 Å, order 0.94"], "charges_e": ["Si +0.35"], "dipole_D": 0.83, "symmetry_number": 3}, "HI": {"spin": "singlet", "reacting_bonds": ["H–I 1.61 Å, order 0.99"], "dipole_D": 0.51, "symmetry_number": 1}, "SiCl3I": {"spin": "singlet", "reacting_bonds": ["Si–I 2.39 Å, order 1.24"], "charges_e": ["Si +0.29"], "dipole_D": 0.48, "symmetry_number": 3}, "H2": {"spin": "singlet", "reacting_bonds": ["H–H 0.76 Å, order 1.00"], "dipole_D": 0.0, "symmetry_number": 2}}, "reaction_enthalpy_at_298_K_kJ_mol": {"ωB97M-V": -53.8, "PW6B95-D3(BJ)": -58.4, "PBE0-D3(BJ)": -58.1, "r²SCAN-D4": -59.5, "CCSD(T)": -54.2, "range": "5.7 kJ/mol, 10% of their mean size", "signs": "agree"}, "of_which_zero_point_kJ_mol": -8.1, "reaction_entropy_at_298_K_J_mol_K": -27.7, "ωB97M-V_reaction_free_energy_at_1_bar_kJ_mol": {"100 °C": -43.4, "200 °C": -40.8, "300 °C": -38.4, "400 °C": -36.2}, "paths": [{"whole_spin": "singlet", "tries": 192, "path": "The lowest found. A lower one may exist.", "stages": [{"saddle_between": "the reactants' complex and the products' complex, by descents in DFT", "imaginary_mode_cm-1": "899i", "enthalpy_over_the_free_reactants_at_298_K_kJ_mol": {"ωB97M-V": 188.6, "PW6B95-D3(BJ)": 173.7, "PBE0-D3(BJ)": 161.9, "r²SCAN-D4": 161.6, "CCSD(T)": 191.4, "range": "29.8 kJ/mol, 17% of their mean size", "signs": "agree"}, "of_which_zero_point_kJ_mol": 0.4, "entropy_at_298_K_J_mol_K": -137.7, "parting": ["Si–H 1.67 Å, order 0.44", "H–I 2.01 Å, order 0.30"], "forming": ["Si–I 2.82 Å, order 0.66", "H–H 0.93 Å, order 0.41"], "other_bonds_between_the_two": ["Si–H 1.79 Å, order 0.24"], "charge_on_the_first_reactants_atoms_e": 0.12, "structure_Å": "Cl 0.00 0.00 0.00; Si -0.47 -1.95 0.15; H -1.49 -2.41 1.38; Cl -2.25 -2.02 -0.91; Cl 0.60 -3.38 -0.78; I 1.22 -2.17 2.40; H -0.71 -2.39 1.87"}]}], "rates": {"°C": [100, 200, 300, 400], "log10_rate_constant_cm3_per_molecule_and_s": {"ωB97M-V": [-39.8, -34.2, -30.4, -27.8], "PW6B95-D3(BJ)": [-37.7, -32.5, -29.1, -26.7], "PBE0-D3(BJ)": [-36.1, -31.2, -28.0, -25.7], "r²SCAN-D4": [-36.0, -31.2, -28.0, -25.7], "CCSD(T)": [-40.2, -34.5, -30.7, -28.0], "range": [4.2, 3.3, 2.7, 2.3]}, "ωB97M-V_log10_chance_per_collision": [-30.2, -24.6, -21.0, -18.4], "ωB97M-V_limited_at_300_°C_by": "a saddle", "ωB97M-V_tunnelling_factor_at_the_highest_saddle": [1.8, 1.4, 1.3, 1.2]}, "run_times": ["search over shapes, conformers and spins, with the learned potential OrbMol-v2, 4 runs (2 to 5 atoms): 7 to 15 s each on 4 vCPUs (AMD EPYC, Intel Xeon).", "ωB97X-D3(BJ) relaxations and vibrations, and single points in four functionals, in PySCF, 2 runs (5 atoms): 83 to 157 s each on 8 vCPUs (AMD EPYC, Intel Xeon).", "ωB97X-D3(BJ) relaxations and vibrations, and single points in four functionals, in PySCF, 2 runs (2 atoms): 8 to 11 s each on 4 vCPUs (AMD EPYC).", "search for a reaction's path, with the learned potential OrbMol-v2, 2 runs (7 atoms): 117 to 249 s each on 16 vCPUs (AMD EPYC).", "ωB97X-D3(BJ) saddle search and vibrations, and single points in four functionals, in PySCF (7 atoms): 889 s on 8 vCPUs (Intel Xeon).", "CCSD(T) in a triple-zeta basis, and MP2 in that and a quadruple-zeta one, in PySCF, 2 runs (5 to 7 atoms): 537 to 563 s each on 8 vCPUs (AMD EPYC).", "CCSD(T) in a triple-zeta basis, and MP2 in that and a quadruple-zeta one, in PySCF, 3 runs (2 to 5 atoms): 4 to 143 s each on 4 vCPUs (AMD EPYC)."]}